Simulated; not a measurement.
{"series": "Wet etching by F⁻, with 1 further water molecule: MO₂(OH)–OMO₂OH", "what_changes": "the element M", "about": "These values are gathered from the members' own records, and the series may have further members that aren't given here. A pair of members is compared in the methods that have both. The methods disagree on it if two put it in opposite orders, each by more than any stated margin, and it's otherwise too close to tell if one is within that margin. Signs are counted likewise. A percentage is null where the mean size is within the margin. Agreement between methods doesn't show that they're right.", "quantities": [{"quantity": "the free-energy barrier at 25 °C, in kJ/mol, as the largest rise from the separate reactants, their complex or an intermediate", "methods_and_checks": ["Each cluster is a free molecule, whose name gives the bond that breaks after a dash, or as atoms 1 and 2 of its SMILES, and one step's rate isn't a film's etch rate. The functionals' values are def2-TZVPD single points by PySCF 2.15.1, in SMD water unless another continuum is named, on B3LYP-D4's structures, which a learned potential proposed, and with B3LYP-D4's vibrations. Any CCSD(T) is Psi4 1.11's DLPNO, with MP2's correction to the basis limit and ωB97M-V's solvation. The separate reactants are the cluster alone, and the etchant with its waters, each at 1 mol/L but for water, which is pure. Every method's barrier is along the path whose top is the lowest found by ωB97M-V, though it may start from a minimum beside that path, and every method's highest free energy is on that same path, which needn't be the lowest by the other methods. These calculations missed their check against measurements. ωB97M-V's barriers are 13 kJ/mol (17%) off on average for molecules in water, and order 49 of 53 clearly different pairs rightly, but its differences are about as far off as the measured ones are large. Against films' etch rates it's 27 kJ/mol (30%) off for Si, Ge and their compounds, and 44 (54%) too low for metals' oxides. It orders only 24 of 35 clear pairs of films rightly, and wrongly makes nitride faster than silica in dilute HF, and Ge slower than Si in H₂O₂.", "A metal starts with at most four neighbours here, fewer than it has in many solids, and so may react far more easily than its film. Its levels include its uptake of water, which is taken to be fast, so they aren't like for like with a nonmetal's. It can take up only the case's own few waters, which it shares with any second metal, so it may still have too few.", "The continuum alone hydrates a small ion too weakly, so with few waters the separate reactants lie too high, by tens of kJ/mol where there are none, and the levels above them are too low. The barrier can still be much higher, with so little water to carry a proton or hydrate the group that leaves."], "members": [{"member": "MoO₂(OH)–OMoO₂OH", "note": "Binding first.", "ωB97M-V": 40.0, "PBE0-D3(BJ)": 23.8, "r²SCAN-D4": 25.6, "LC-ωPBE-D3(BJ)": 35.7, "ωB97M-V in C-PCM": 42.4}, {"member": "WO₂(OH)–OWO₂OH", "note": "Binding first. Its record lists a doubt.", "ωB97M-V": 39.7, "PBE0-D3(BJ)": 34.4, "r²SCAN-D4": 33.8, "LC-ωPBE-D3(BJ)": 38.3, "ωB97M-V in C-PCM": 40.9}], "agreement": {"margin": 4.0, "all methods": {"on_each_member's_sign": {"agree": 2, "disagree": 0}, "on_each_pair's_order": {"agree": 0, "disagree": 0, "too_close_to_tell": 1}}, "PBE0-D3(BJ) against ωB97M-V": {"on_each_member's_sign": {"agree": 2, "disagree": 0}, "on_each_pair's_order": {"agree": 0, "disagree": 0, "too_close_to_tell": 1}, "mean_difference": -10.8, "mean_absolute_difference_as_percent_of_the_mean_size": 27.0, "mean_absolute_difference_in_changes_between_members_as_percent_of_their_mean_size": null}, "r²SCAN-D4 against ωB97M-V": {"on_each_member's_sign": {"agree": 2, "disagree": 0}, "on_each_pair's_order": {"agree": 0, "disagree": 0, "too_close_to_tell": 1}, "mean_difference": -10.2, "mean_absolute_difference_as_percent_of_the_mean_size": 25.5, "mean_absolute_difference_in_changes_between_members_as_percent_of_their_mean_size": null}, "LC-ωPBE-D3(BJ) against ωB97M-V": {"on_each_member's_sign": {"agree": 2, "disagree": 0}, "on_each_pair's_order": {"agree": 0, "disagree": 0, "too_close_to_tell": 1}, "mean_difference": -2.85, "mean_absolute_difference_as_percent_of_the_mean_size": 7.2, "mean_absolute_difference_in_changes_between_members_as_percent_of_their_mean_size": null}, "ωB97M-V in C-PCM against ωB97M-V": {"on_each_member's_sign": {"agree": 2, "disagree": 0}, "on_each_pair's_order": {"agree": 0, "disagree": 0, "too_close_to_tell": 1}, "mean_difference": 1.8, "mean_absolute_difference_as_percent_of_the_mean_size": 4.5, "mean_absolute_difference_in_changes_between_members_as_percent_of_their_mean_size": null}}}, {"quantity": "the path's highest free energy above the separate reactants at 25 °C, in kJ/mol", "methods_and_checks": ["Each cluster is a free molecule, whose name gives the bond that breaks after a dash, or as atoms 1 and 2 of its SMILES, and one step's rate isn't a film's etch rate. The functionals' values are def2-TZVPD single points by PySCF 2.15.1, in SMD water unless another continuum is named, on B3LYP-D4's structures, which a learned potential proposed, and with B3LYP-D4's vibrations. Any CCSD(T) is Psi4 1.11's DLPNO, with MP2's correction to the basis limit and ωB97M-V's solvation. The separate reactants are the cluster alone, and the etchant with its waters, each at 1 mol/L but for water, which is pure. Every method's barrier is along the path whose top is the lowest found by ωB97M-V, though it may start from a minimum beside that path, and every method's highest free energy is on that same path, which needn't be the lowest by the other methods. These calculations missed their check against measurements. ωB97M-V's barriers are 13 kJ/mol (17%) off on average for molecules in water, and order 49 of 53 clearly different pairs rightly, but its differences are about as far off as the measured ones are large. Against films' etch rates it's 27 kJ/mol (30%) off for Si, Ge and their compounds, and 44 (54%) too low for metals' oxides. It orders only 24 of 35 clear pairs of films rightly, and wrongly makes nitride faster than silica in dilute HF, and Ge slower than Si in H₂O₂.", "A metal starts with at most four neighbours here, fewer than it has in many solids, and so may react far more easily than its film. Its levels include its uptake of water, which is taken to be fast, so they aren't like for like with a nonmetal's. It can take up only the case's own few waters, which it shares with any second metal, so it may still have too few.", "The continuum alone hydrates a small ion too weakly, so with few waters the separate reactants lie too high, by tens of kJ/mol where there are none, and the levels above them are too low. The barrier can still be much higher, with so little water to carry a proton or hydrate the group that leaves."], "members": [{"member": "MoO₂(OH)–OMoO₂OH", "ωB97M-V": -40.4, "PBE0-D3(BJ)": -47.4, "r²SCAN-D4": -65.8, "LC-ωPBE-D3(BJ)": -35.3, "ωB97M-V in C-PCM": -67.2}, {"member": "WO₂(OH)–OWO₂OH", "ωB97M-V": -54.0, "PBE0-D3(BJ)": -52.1, "r²SCAN-D4": -65.4, "LC-ωPBE-D3(BJ)": -50.7, "ωB97M-V in C-PCM": -86.5}], "agreement": {"margin": 4.0, "all methods": {"on_each_member's_sign": {"agree": 2, "disagree": 0}, "on_each_pair's_order": {"agree": 0, "disagree": 0, "too_close_to_tell": 1}}, "PBE0-D3(BJ) against ωB97M-V": {"on_each_member's_sign": {"agree": 2, "disagree": 0}, "on_each_pair's_order": {"agree": 1, "disagree": 0}, "mean_difference": -2.55, "mean_absolute_difference_as_percent_of_the_mean_size": 9.4, "mean_absolute_difference_in_changes_between_members_as_percent_of_their_mean_size": 65.4}, "r²SCAN-D4 against ωB97M-V": {"on_each_member's_sign": {"agree": 2, "disagree": 0}, "on_each_pair's_order": {"agree": 0, "disagree": 0, "too_close_to_tell": 1}, "mean_difference": -18.4, "mean_absolute_difference_as_percent_of_the_mean_size": 39.0, "mean_absolute_difference_in_changes_between_members_as_percent_of_their_mean_size": 102.9}, "LC-ωPBE-D3(BJ) against ωB97M-V": {"on_each_member's_sign": {"agree": 2, "disagree": 0}, "on_each_pair's_order": {"agree": 1, "disagree": 0}, "mean_difference": 4.2, "mean_absolute_difference_as_percent_of_the_mean_size": 8.9, "mean_absolute_difference_in_changes_between_members_as_percent_of_their_mean_size": 13.2}, "ωB97M-V in C-PCM against ωB97M-V": {"on_each_member's_sign": {"agree": 2, "disagree": 0}, "on_each_pair's_order": {"agree": 1, "disagree": 0}, "mean_difference": -29.7, "mean_absolute_difference_as_percent_of_the_mean_size": 62.8, "mean_absolute_difference_in_changes_between_members_as_percent_of_their_mean_size": 41.9}}}]}